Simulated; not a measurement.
{"material": "P4/mbm KAlF₄(001) on Pnma Ca₂Ge(001)", "family": "junctions of semiconductors and insulators", "design": {"substrate": "Ca2Ge", "film": "KAlF4", "fit": 1}, "method": "One abrupt interface between two stoichiometric slabs in vacuum, at 0 K, with the film strained to the substrate. Indices are on the axes of each space group's standard setting. Each crystal was relaxed beforehand in r²SCAN+rVV10 in VASP. The learned potential PET-MAD ranked its faces and endings, and with D3 chose the arrangement, and but for magnetic metals and some other magnets set the film's thinning and inner displacements and each slab's far face, which DFT holds as they are. r²SCAN+rVV10 in our DFT code (PAW, 480 eV, dipole correction) relaxed up to 6 Å on each side of the interface, and the same atoms of each slab alone, for up to three pairs of endings. The values are those of the pair with the highest work of separation less the cost of its two cuts, which is the potential's less what the bare slabs gain in DFT. Band edges are those of the unstrained bulk crystals in HSE06, plus any spin–orbit shift from r²SCAN in VASP, lined up by the atoms' potentials in each slab's middle, and followed to the interface along any field there.", "check_against_measurements": {"summary": "The valence offsets were compared with published measurements on 103 pairs, whatever face was measured, and the conduction offsets on 40, many of them derived from measured gaps. They were 0.91 and 0.93 eV off (root mean square). Half of the valence offsets were within 0.38 eV, but 19 missed by over 1 eV, and the worst by 3.9 eV. Sorted afterwards, those with a face that is said to be made neutral by a partly filled plane, or with a warning of a field, did no better than predicting no change, and those with a gap of over 6 eV were about 1.2 eV off. The work and the dipole are unchecked. About a fifth of the library was added after this comparison: most of its magnets, ordered alloys and semimetals, every crystal of over 24 atoms, and those with Pr, Nd or a noble gas.", "properties": {"valence offset": {"bar": "missed, with a mean error in a change of 0.92 eV, against a bar of 0.35 and 1.76 for predicting no change", "least_change_taken_as_resolved": "0.95 eV"}, "conduction offset": {"bar": "missed, with a mean error in a change of 0.70 eV, against a bar of 0.35 and 1.42 for predicting no change", "least_change_taken_as_resolved": "0.95 eV"}}}, "warnings": ["Nothing tests how far the two crystals would react in time, or whether this interface could be grown. Other faces, endings or oxygen contents can give very different values."], "caution": "Some of these results are doubtful; see the notes after them.", "substrate": {"formula": "Ca2Ge", "space_group": "Pnma", "lattice_lengths_A": [7.615, 4.823, 8.999], "face": "(001)", "cells_in_the_ending": 1, "outer_planes_before_relaxing": "Ca, CaGe at 0.8 Å, CaGe at 2.4 Å", "on_the_relaxed_bare_face": "each element's outermost atom lies at a depth of 0.0 Å for Ca and 0.7 Å for Ge", "hse06_gap_eV": 0.69, "r2scan_rvv10_gap_without_spin_orbit_coupling_eV": 0.56, "spin_orbit_coupling_included": true, "bare_ionisation_energy_eV": 2.73, "bare_electron_affinity_eV": 2.03}, "film": {"formula": "KAlF4", "space_group": "P4/mbm", "lattice_lengths_A": [4.982, 4.982, 6.124], "face": "(001)", "cells_in_the_ending": 1, "outer_planes_before_relaxing": "K, F₂ at 1.3 Å (the cut goes through a plane of K₂, and leaves it partly filled, with K)", "on_the_relaxed_bare_face": "each element's outermost atom lies at a depth of 0.0 Å for K, 0.7 Å for F and 2.4 Å for Al", "note": "The lattice lengths are the unstrained crystal's, and the bare levels the strained film's.", "hse06_gap_eV": 9.7, "r2scan_rvv10_gap_without_spin_orbit_coupling_eV": 8.24, "spin_orbit_coupling_included": false, "bare_ionisation_energy_eV": 7.78, "bare_electron_affinity_eV": -1.92}, "fit": "3 cells of KAlF₄(001) on 2 of Ca₂Ge(001), with [100] along [010], in 73.5 Å² and 168 atoms; the film is strained by +1.9% and −3.2% in the plane and +0.5% along its normal", "values": {"valence_offset_eV": -7.92, "conduction_offset_eV": 1.08, "work_of_separation_J_per_m2": 0.32, "shortest_distance_across_A": 2.36, "interface_dipole_eV": -2.87, "alignment": "straddling (type I), with the lower conduction edge in Ca₂Ge and the higher valence edge in Ca₂Ge"}, "standard_errors": {}, "definitions": {"valence_offset_eV": "The film's valence edge less the substrate's.", "conduction_offset_eV": "The film's conduction edge less the substrate's.", "work_of_separation_J_per_m2": "The energy to part the interface into two relaxed slabs, with the film still strained.", "shortest_distance_across_A": "The shortest distance between an atom of the substrate and one of the film.", "interface_dipole_eV": "How far joining raises the film's levels against the substrate's, from where a common vacuum level puts them."}, "search": ["the learned potential PET-MAD, with D3's dispersion, relaxed 32 placings, and has a work of separation of 0.48 J/m² for this one", "Ca₂Ge ends, before relaxing and in one cell of its face, in Ca, CaGe at 0.8 Å, CaGe at 2.4 Å", "KAlF₄ ends, before relaxing and in one cell of its face, in K, F₂ at 1.3 Å (the cut goes through a plane of K₂, and leaves it partly filled, with K)"], "other_endings": [], "bonding": "shortest distance across 2.36 Å (F–Ca, the film's atom first); contacts within 1.17 times their covalent radii and 0.7 Å of both atoms' shortest: F–Ca 4.1 per nm² at 2.36–2.50 Å, K–Ge 2.7 per nm² at 3.15–3.44 Å, K–Ca 4.1 per nm² at 3.39–3.85 Å", "structure": {"cell_A": [[4.823, 0.0, 0.0], [0.0, 15.231, 0.0], [0.0, 0.0, 53.76]], "symbols": "Ca Ge Ca Ca Ge Ca Ca Ge Ca Ca Ge Ca Ca Ge Ca Ca Ge Ca Ca Ge Ca Ca Ge Ca Ca Ge Ca Ca Ge Ca Ca Ge Ca Ca Ge Ca Ca Ge Ca Ca Ge Ca Ca Ge Ca Ca Ge Ca Ca Ge Ca Ca Ge Ca Ca Ge Ca Ca Ge Ca K F F Al Al F F F F F F K K F F Al Al F F F F F F K K F F Al Al F F F F F F K K F F Al Al F F F F F F K K F F Al Al F F F F F F K K F F Al Al F F F F F F K K F F Al Al F F F F F F K K F F Al Al F F F F F F K K F F Al Al F F F F F F K", "substrate_atoms": 60, "positions_from_the_learned_potential_A": [[3.62, 3.53, 6.68], [1.2, 1.95, 7.34], [1.2, 6.62, 7.34], [3.61, 1.08, 8.84], [3.61, 5.69, 8.97], [1.2, 3.7, 9.73], [1.21, 7.52, 11.01], [3.62, 1.93, 11.69], [3.62, 4.98, 11.93], [1.21, 2.63, 13.31], [1.21, 5.68, 13.55], [3.62, 0.14, 14.22], [3.62, 3.95, 15.51], [1.21, 1.88, 16.19], [1.21, 6.44, 16.43], [3.62, 1.17, 17.81], [3.62, 5.74, 18.05], [1.21, 3.67, 18.72], [1.21, 7.47, 20.01], [3.62, 1.93, 20.69], [3.62, 4.98, 20.93], [1.21, 2.63, 22.3], [1.21, 5.68, 22.55], [3.63, 0.06, 23.23], [3.61, 3.93, 24.34], [1.19, 1.92, 25.13], [1.2, 6.42, 25.35], [3.6, 1.24, 26.56], [3.6, 5.51, 26.78], [1.18, 4.02, 27.63], [3.62, 11.15, 6.68], [1.2, 9.57, 7.34], [1.2, 14.23, 7.34], [3.61, 8.7, 8.84], [3.61, 13.31, 8.97], [1.2, 11.32, 9.73], [1.21, 15.13, 11.01], [3.62, 9.55, 11.69], [3.62, 12.6, 11.93], [1.21, 10.25, 13.31], [1.21, 13.3, 13.55], [3.62, 7.76, 14.22], [3.62, 11.56, 15.51], [1.21, 9.49, 16.19], [1.21, 14.06, 16.43], [3.62, 8.79, 17.81], [3.62, 13.35, 18.05], [1.21, 11.28, 18.72], [1.21, 15.09, 20.01], [3.62, 9.55, 20.69], [3.62, 12.6, 20.93], [1.21, 10.25, 22.3], [1.21, 13.3, 22.55], [3.62, 7.75, 23.24], [3.63, 11.46, 24.82], [1.21, 9.42, 25.28], [1.22, 14.01, 25.61], [3.62, 8.45, 26.91], [3.64, 13.64, 27.28], [1.26, 13.61, 29.28], [1.46, 8.54, 47.08], [1.44, 11.08, 46.4], [3.87, 8.51, 46.38], [1.45, 11.07, 44.63], [3.86, 8.53, 44.61], [0.56, 9.49, 44.62], [2.34, 7.57, 44.62], [4.76, 6.97, 44.59], [2.96, 10.09, 44.63], [1.46, 11.06, 42.85], [3.86, 8.55, 42.84], [1.46, 8.54, 41.53], [3.87, 11.08, 41.53], [1.46, 11.08, 40.22], [3.87, 8.54, 40.22], [1.46, 11.08, 38.45], [3.87, 8.54, 38.45], [0.57, 9.5, 38.45], [2.35, 7.58, 38.45], [4.76, 6.96, 38.45], [2.98, 10.11, 38.45], [1.46, 11.07, 36.68], [3.87, 8.54, 36.68], [1.46, 8.54, 35.37], [3.87, 11.08, 35.37], [1.69, 10.89, 33.85], [3.8, 8.71, 33.72], [1.49, 11.08, 32.12], [3.88, 8.56, 31.97], [0.57, 9.56, 31.91], [2.42, 7.48, 31.89], [4.82, 6.99, 32.13], [2.96, 10.14, 31.74], [1.31, 11.48, 30.29], [3.96, 8.49, 30.16], [3.77, 10.93, 29.34], [1.46, 3.46, 47.08], [1.44, 6.0, 46.4], [3.87, 3.44, 46.38], [1.45, 5.99, 44.63], [3.86, 3.45, 44.61], [0.56, 4.41, 44.62], [2.34, 2.5, 44.62], [4.76, 1.89, 44.59], [2.96, 5.02, 44.63], [1.46, 5.99, 42.85], [3.86, 3.47, 42.84], [1.46, 3.46, 41.53], [3.87, 6.0, 41.53], [1.46, 6.0, 40.22], [3.87, 3.46, 40.22], [1.46, 6.0, 38.45], [3.87, 3.46, 38.45], [0.57, 4.42, 38.45], [2.35, 2.5, 38.45], [4.76, 1.88, 38.45], [2.98, 5.04, 38.45], [1.46, 6.0, 36.68], [3.87, 3.46, 36.68], [1.46, 3.46, 35.37], [3.87, 6.0, 35.37], [1.57, 6.24, 33.98], [3.69, 3.2, 33.98], [1.47, 5.95, 32.25], [3.92, 3.41, 32.26], [0.57, 4.4, 32.62], [2.44, 2.36, 31.89], [0.02, 1.82, 32.21], [3.0, 4.96, 32.29], [1.36, 5.59, 30.51], [4.17, 3.51, 30.5], [3.77, 5.98, 29.9], [1.46, 13.62, 47.08], [1.44, 0.93, 46.4], [3.87, 13.59, 46.38], [1.45, 0.92, 44.63], [3.86, 13.61, 44.61], [0.56, 14.57, 44.62], [2.34, 12.65, 44.62], [4.76, 12.04, 44.59], [2.96, 15.17, 44.63], [1.46, 0.91, 42.85], [3.86, 13.62, 42.84], [1.46, 13.61, 41.53], [3.87, 0.92, 41.53], [1.46, 0.92, 40.22], [3.87, 13.61, 40.22], [1.46, 0.92, 38.45], [3.87, 13.61, 38.45], [0.57, 14.57, 38.45], [2.35, 12.65, 38.45], [4.76, 12.03, 38.45], [2.98, 15.19, 38.45], [1.46, 0.92, 36.68], [3.87, 13.61, 36.68], [1.46, 13.61, 35.37], [3.87, 0.92, 35.37], [1.6, 1.12, 34.05], [3.72, 13.5, 34.14], [1.52, 0.85, 32.34], [3.93, 13.56, 32.42], [0.62, 14.53, 32.67], [2.39, 12.67, 32.11], [4.79, 11.99, 32.44], [3.05, 15.15, 32.33], [1.39, 0.4, 30.54], [4.17, 13.64, 30.64], [3.8, 1.06, 29.93]], "relaxed_positions_A": [[3.62, 3.53, 6.68], [1.2, 1.95, 7.34], [1.2, 6.62, 7.34], [3.61, 1.08, 8.84], [3.61, 5.69, 8.97], [1.2, 3.7, 9.73], [1.21, 7.52, 11.01], [3.62, 1.93, 11.69], [3.62, 4.98, 11.93], [1.21, 2.63, 13.31], [1.21, 5.68, 13.55], [3.62, 0.14, 14.22], [3.62, 3.95, 15.51], [1.21, 1.88, 16.19], [1.21, 6.44, 16.43], [3.62, 1.17, 17.81], [3.62, 5.74, 18.05], [1.21, 3.67, 18.72], [1.21, 7.47, 20.01], [3.62, 1.93, 20.69], [3.62, 4.98, 20.93], [1.21, 2.63, 22.3], [1.21, 5.68, 22.55], [3.62, 0.06, 23.18], [3.6, 3.95, 24.32], [1.17, 1.91, 25.13], [1.19, 6.47, 25.34], [3.58, 1.21, 26.54], [3.59, 5.52, 26.77], [1.18, 3.98, 27.48], [3.62, 11.15, 6.68], [1.2, 9.57, 7.34], [1.2, 14.23, 7.34], [3.61, 8.7, 8.84], [3.61, 13.31, 8.97], [1.2, 11.32, 9.73], [1.21, 15.13, 11.01], [3.62, 9.55, 11.69], [3.62, 12.6, 11.93], [1.21, 10.25, 13.31], [1.21, 13.3, 13.55], [3.62, 7.76, 14.22], [3.62, 11.56, 15.51], [1.21, 9.49, 16.19], [1.21, 14.06, 16.43], [3.62, 8.79, 17.81], [3.62, 13.35, 18.05], [1.21, 11.28, 18.72], [1.21, 15.09, 20.01], [3.62, 9.55, 20.69], [3.62, 12.6, 20.93], [1.21, 10.25, 22.3], [1.21, 13.3, 22.55], [3.61, 7.76, 23.18], [3.61, 11.5, 24.8], [1.19, 9.46, 25.25], [1.19, 14.0, 25.58], [3.6, 8.49, 26.82], [3.61, 13.59, 27.27], [1.19, 13.6, 29.16], [1.48, 8.56, 47.08], [1.46, 11.1, 46.41], [3.9, 8.53, 46.39], [1.48, 11.09, 44.63], [3.89, 8.55, 44.61], [0.59, 9.51, 44.62], [2.36, 7.59, 44.62], [4.79, 6.98, 44.59], [2.98, 10.11, 44.64], [1.49, 11.08, 42.86], [3.88, 8.56, 42.84], [1.48, 8.55, 41.53], [3.9, 11.09, 41.53], [1.48, 11.09, 40.23], [3.89, 8.55, 40.23], [1.48, 11.09, 38.46], [3.9, 8.55, 38.46], [0.59, 9.51, 38.46], [2.37, 7.59, 38.45], [4.78, 6.97, 38.46], [3.0, 10.13, 38.46], [1.48, 11.09, 36.68], [3.9, 8.55, 36.68], [1.48, 8.55, 35.38], [3.9, 11.09, 35.38], [1.7, 10.96, 33.95], [3.8, 8.7, 33.85], [1.5, 11.1, 32.19], [3.9, 8.56, 32.09], [0.58, 9.57, 32.11], [2.43, 7.51, 32.03], [4.82, 6.99, 32.28], [2.97, 10.14, 31.87], [1.3, 11.46, 30.41], [4.01, 8.51, 30.32], [3.74, 10.9, 29.41], [1.48, 3.48, 47.08], [1.46, 6.02, 46.41], [3.9, 3.45, 46.39], [1.48, 6.01, 44.63], [3.89, 3.47, 44.61], [0.59, 4.43, 44.62], [2.36, 2.51, 44.62], [4.79, 1.9, 44.59], [2.98, 5.03, 44.64], [1.49, 6.0, 42.86], [3.88, 3.49, 42.84], [1.48, 3.48, 41.53], [3.9, 6.01, 41.53], [1.48, 6.02, 40.23], [3.89, 3.48, 40.23], [1.48, 6.01, 38.46], [3.9, 3.48, 38.46], [0.59, 4.44, 38.46], [2.37, 2.52, 38.45], [4.78, 1.9, 38.46], [3.0, 5.05, 38.46], [1.48, 6.01, 36.68], [3.9, 3.48, 36.68], [1.48, 3.48, 35.38], [3.9, 6.01, 35.38], [1.59, 6.21, 34.07], [3.72, 3.22, 34.04], [1.49, 5.97, 32.32], [3.94, 3.42, 32.3], [0.59, 4.4, 32.69], [2.45, 2.37, 31.95], [0.04, 1.83, 32.26], [3.02, 4.97, 32.37], [1.37, 5.66, 30.61], [4.19, 3.54, 30.58], [3.78, 6.02, 29.88], [1.48, 13.64, 47.08], [1.46, 0.94, 46.41], [3.9, 13.61, 46.39], [1.48, 0.93, 44.63], [3.89, 13.62, 44.61], [0.59, 14.58, 44.62], [2.36, 12.67, 44.62], [4.79, 12.06, 44.59], [2.98, 15.19, 44.64], [1.49, 0.93, 42.86], [3.88, 13.64, 42.84], [1.48, 13.63, 41.53], [3.9, 0.94, 41.53], [1.48, 0.94, 40.23], [3.89, 13.63, 40.23], [1.48, 0.94, 38.46], [3.9, 13.63, 38.46], [0.59, 14.59, 38.46], [2.37, 12.67, 38.45], [4.78, 12.05, 38.46], [3.0, 15.21, 38.46], [1.48, 0.94, 36.68], [3.9, 13.63, 36.68], [1.48, 13.63, 35.38], [3.9, 0.94, 35.38], [1.63, 1.14, 34.08], [3.74, 13.54, 34.18], [1.53, 0.86, 32.35], [3.95, 13.58, 32.44], [0.64, 14.55, 32.75], [2.42, 12.68, 32.19], [4.81, 12.01, 32.54], [3.08, 15.17, 32.38], [1.4, 0.4, 30.6], [4.23, 13.66, 30.7], [3.81, 1.08, 29.92]], "largest_force_eV_per_A": 0.042}, "notes_on_the_results": {"warnings": ["The slab of KAlF₄ carries a field, by which its levels are put 0.23 eV lower at the interface than in its middle. The values are less sure for that.", "KAlF₄'s bare levels, and so the dipole, are those of its partly filled plane, and may be far from a real surface's. So may the line-up, where the crystals hardly bond.", "The joined cell has rearranged, moving an atom of Ca in Ca₂Ge by 2.7 Å, and another search could end elsewhere."]}, "run_times": ["structure search with the learned potential PET-MAD and D3 (168 atoms): 537 s on 16 vCPUs (AMD EPYC).", "r²SCAN+rVV10 potentials and edges of a bulk crystal in our DFT code, 2 runs (12 atoms): 6 to 11 s each on 16 vCPUs (AMD EPYC).", "HSE06 band edges of a bulk crystal in our DFT code, 2 runs (12 atoms): 6 to 10 s each on 16 vCPUs (AMD EPYC).", "r²SCAN+rVV10 relaxation of a slab in our DFT code (168 atoms): 10,127 s on 16 vCPUs (Intel Xeon).", "r²SCAN+rVV10 single point of a slab in our DFT code (168 atoms): 15,185 s on 16 vCPUs (Intel Xeon).", "r²SCAN+rVV10 relaxation of a slab in our DFT code, 2 runs (60 to 108 atoms): 70 to 177 s each on 16 vCPUs (Intel Xeon).", "r²SCAN+rVV10 single point of a slab in our DFT code, 2 runs (60 to 108 atoms): 50 to 70 s each on 16 vCPUs (Intel Xeon)."]}